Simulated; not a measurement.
{"film": "amorphous Ga–Zn oxide (Ga:Zn = 1:2)", "defect": "an oxygen vacancy", "series": "Oxygen vacancies in amorphous Ga–Zn oxide (Ga:Zn = 1:2), from site to site", "method": "Plane-wave PAW DFT in our DFT code, at the one k-point (¼, ¼, ¼) and at the film's own fixed lattice. r²SCAN found the structures, with the middle of a smooth cutoff at 330 eV in the searches and then at 540 eV. HSE06, DD-PBE0 and HISS are single points at those structures, at 510 eV. DD-PBE0 has 1/ε∞ = 0.302 of exact exchange, by the film's calculated ε∞, and HISS is a double range-separated hybrid. An even number of electrons was relaxed without spin, and then tested for a lower magnetic state in r²SCAN, but in the hybrids only at saddles with a narrow gap. \"HSE06, relaxed\" is no single point, but has each structure converged again in HSE06. At each charge DFT relaxed starting structures about the site, and for a full shell that stayed there a learned potential proposed more. The lowest form at the site was taken, which needn't be the lowest in the cell. Where hops were searched, it then settled, step by step, into any lower minimum that it reaches with its electrons kept, either over less than 0.2 eV or, if that minimum is no hop away, by a way no higher than its lowest hop. Values are for the settled form unless they say otherwise. A vacancy lies at that O site of the perfect film which is left over when all O are matched to those by the least movement, so it can move while trapped electrons stay on some of the same metals. An ionised one often settles at another site, and its main level then includes that move. Annealing, which wasn't done, would let an ionised one find lower sites and the glass close up further about it, and so raise its levels. A hop moves an O or H by over 1.5 Å to another site, or changes what an H is bonded to. It keeps any trapped electrons at every minimum and saddle on its way, and in r²SCAN has a barrier back of at least 0.15 eV. Its barrier is r²SCAN's highest saddle over the start, with no zero-point energy or correction for images. Where it has several, those within 0.1 eV of that one were tested too, and some lower ones, as where its prefactor is large. Its rate adds the waiting time over any of them that lengthens the wait by a quarter or more in some method. An untested one may still be the slowest. A rate is along that one way, and counts no time in any minimum but the start. A hop's end may fall further. A single hop may be undone, so these aren't the activation energies of diffusion. Climbing-image nudged elastic bands (NEBs) ran towards the likeliest neighbouring minima. A saddle was sought at each hump, and any that converged was relaxed down both sides, until saddles, or NEBs with no hump, joined the two ends, or a few rounds had run. The lowest hops found are given, with each sort of end in turn. Rates are from harmonic transition-state theory with quantum modes and no thermal expansion, times Skodje and Truhlar's tunnelling factor for a parabolic barrier. A prefactor is one saddle's rate divided by exp(−barrier/kT), so it includes the zero-point energy, which the barrier leaves out. Every method's rate has r²SCAN's prefactor, in which any other mode within 15 cm⁻¹ of zero counts as 15. The modes are the whole cell's, at the lower cutoff. Structures and charges are r²SCAN's. In, Ga and Zn count as bonded to O within 2.65, 2.35 and 2.5 Å, and to H within 2.45, 2.2 and 2.25. A bond to O is broken or made if it passes that by 0.15 Å on both sides. Coordinates are in Å from the O, the vacant site, the H or the middle of two H.", "film's_making": "The film is modelled by 7 cubic, periodic and stoichiometric cells of 156 atoms, with no surface and no hydrogen of their own. A learned potential cooled each from a melt, at 30 K/ps from 1,900 to 700 K, at no pressure. Most compositions were cooled more slowly, but those like this one then tend to crystallise. 1 more of this film's cells was dropped for beginning to crystallise. r²SCAN relaxed the cells to zero pressure, though a cube keeps a shear stress of about 1 GPa, and aged them: it put a vacancy (neutral, and +2) or a proton at each O, or a hydride beside each metal atom, relaxed, undid that and relaxed again, and kept any form that was over 0.04 eV lower with no O–O or metal–metal bond. A wider search can still find lower ones. A sputtered or ALD film isn't made so, and its structure may differ.", "known_errors": "At 34 sites r²SCAN's search was repeated with twice the effort and another seed. Of their 50 lowest barriers, 37 stayed within 0.05 eV. The rest moved by a median of 24%, and three several-fold, mostly as the defect began in another form. At the full cutoff and with opposite finite differences, 12 hops' r²SCAN prefactors moved by 0.08 of a decade (root mean square; 20%), but the harmonic approximation itself wasn't tested. Converged again in cells eight times as large, in r²SCAN at the lower cutoff, 61 barriers moved by 0.10 eV (root mean square; 12% of their mean), and most where the defect rearranges the film widely. Nine more had saddles whose filled level lay over r²SCAN's conduction edge or within 0.3 eV of it, and at least four of those ionised. Even with their electrons kept at the defect, the nine fell by 25% on average (17% in HSE06 at those structures), and two by over 75%. At the same structures, 31 r²SCAN barriers differed in VASP by 0.05 eV (root mean square; 6%). Against the RPA at the same structures, 36 barriers of defects with H were on average 12% lower in r²SCAN, and 7 to 8% in HSE06 and DD-PBE0, while HISS's scattered by 12%. For 24 of bare vacancies, the root mean square difference was 5% in HSE06 and DD-PBE0, 10% in r²SCAN and 14% in HISS. ", "lab_check": "We found no measured barrier or rate that is known to be this defect's, so these values are unchecked. Models of films' anneals and transistors' drift that were built on like calculations have missed their tests against measurements.", "cell": {"atoms": "Ga24 Zn48 O84", "side_Å": 12.67, "film's_density_g/cm³": 5.14}, "site": "cell 5, site 116 (Ga2Zn), an O that was chosen at random, apart from its cell's others", "charges": [{"charge": "+2", "start": {"vacant_O_site_in_the_perfect_film,_which_isn't_the_chosen_one": {"its_metals_(and_how_many_O_each_has)": "Ga at 1.90 Å (5 O), Zn at 1.92 Å (4 O), Zn at 2.02 Å (4 O), Zn at 2.30 Å (5 O)", "Bader_charge_e": -1.3, "electron's_potential_energy_over_the_mean_at_O_eV": 0.08}}, "search": "20 relaxations at neighbouring places, 86 NEBs and 90 saddles, after pooling with another search in this cell", "hops": [{"hop": "the vacancy moves", "saddles_on_the_way": 6, "film's_change": {"furthest_move": "O by 2.74 Å", "move_over_0.5_Å": "7 O and 4 Zn", "bonds_broken": "1 Ga–O and 6 Zn–O", "bonds_made": "1 Ga–O and 6 Zn–O"}, "saddle": {"its_unstable_mode_moves_most": "O", "moving_O's_metals": "Ga at 1.78 Å (4 O), Zn at 1.94 Å (4 O), Zn at 1.94 Å (4 O)", "atoms_within_3.5_Å_of_the_moving_O_xyz": "O 0.00 0.00 0.00; Ga -0.59 1.59 -0.55; Zn -0.34 -1.54 -1.13; Zn 1.36 -0.83 1.11; O 1.36 -2.14 -0.34; O -2.22 1.66 0.30; O 0.09 1.72 -2.26; O 0.00 -0.88 2.72; O 0.14 3.07 0.37; Zn -1.68 -1.61 2.32; O -1.20 -1.39 -2.94; Zn 2.01 1.77 -2.22", "imaginary_wavenumber_cm⁻¹": 36}, "end": {"metals_about_the_emptied_site": "Ga2Zn2"}, "end_over_the_start_eV": {"r²SCAN": 0.03, "HSE06": 0.01, "DD-PBE0": -0.03, "HISS": -0.12, "HSE06, relaxed": 0.01}, "barrier_eV": {"r²SCAN": 0.36, "HSE06": 0.33, "DD-PBE0": 0.28, "HISS": 0.17}, "barrier's_range_across_methods": {"eV": 0.19, "percent_of_their_mean": 67}, "zero-point_change_eV": 0.07, "other_saddles_that_slow_it": [{"over_r²SCAN's_highest_eV": {"r²SCAN": -0.08, "HSE06": -0.08, "DD-PBE0": -0.07, "HISS": -0.05}, "imaginary_wavenumber_cm⁻¹": 90, "zero-point_change_eV": 0.06, "prefactor_THz": {"100 °C": 0.32, "250 °C": 0.44, "400 °C": 0.5}}, {"over_r²SCAN's_highest_eV": {"r²SCAN": -0.23, "HSE06": -0.2, "DD-PBE0": -0.17, "HISS": -0.04}, "imaginary_wavenumber_cm⁻¹": 71, "zero-point_change_eV": 0.01, "prefactor_THz": {"100 °C": 0.66, "250 °C": 0.7, "400 °C": 0.71}}, {"over_r²SCAN's_highest_eV": {"r²SCAN": -0.24, "HSE06": -0.2, "DD-PBE0": -0.16, "HISS": -0.02}, "imaginary_wavenumber_cm⁻¹": 61, "zero-point_change_eV": 0.0, "prefactor_THz": {"100 °C": 0.73, "250 °C": 0.75, "400 °C": 0.77}}], "rates": {"100 °C": {"prefactor_THz": 0.31, "log10_of_the_rate_per_second": {"r²SCAN": 6.6, "HSE06": 7.0, "DD-PBE0": 7.6, "HISS": 9.1}, "range_in_decades": 2.4}, "250 °C": {"prefactor_THz": 0.44, "log10_of_the_rate_per_second": {"r²SCAN": 8.1, "HSE06": 8.4, "DD-PBE0": 8.8, "HISS": 9.8}, "range_in_decades": 1.6}, "400 °C": {"prefactor_THz": 0.52, "log10_of_the_rate_per_second": {"r²SCAN": 8.9, "HSE06": 9.1, "DD-PBE0": 9.4, "HISS": 10.1}, "range_in_decades": 1.2}}, "notes": ["At the saddle, a run in relaxed HSE06 failed.", "Its rates count the other saddles given too, while the barrier and the prefactor beside them are those of r²SCAN's highest alone. A height over it is from single points at both saddles, as the search left them, with spin tested only at a narrow gap."]}, {"hop": "the vacancy moves", "saddles_on_the_way": 4, "at_the_highest": "a rearrangement on the way", "film's_change": {"furthest_move": "O by 1.74 Å", "move_over_0.5_Å": "4 O, 1 Zn and 2 Ga", "bonds_broken": "1 Ga–O and 3 Zn–O", "bonds_made": "2 Ga–O and 4 Zn–O"}, "saddle": {"its_unstable_mode_moves_most": "O", "moving_O's_metals": "Zn at 1.90 Å (4 O), Zn at 1.93 Å (4 O), Zn at 2.01 Å (4 O)", "atoms_within_3.5_Å_of_the_moving_O_xyz": "O 0.00 0.00 0.00; Zn -0.94 1.64 0.15; Zn 1.54 0.54 -1.04; Zn -0.69 -1.72 -0.79; Ga 1.23 -0.52 2.20; Zn -1.88 -0.45 1.77; O 1.28 -2.06 1.12; O -1.78 -2.19 0.85; O -1.85 1.80 -1.66; O 2.95 0.95 0.23; O -2.53 1.34 1.32; O -0.39 -1.03 2.98; O 0.87 1.56 -2.65; O 2.59 -1.05 -1.70; O -2.60 -1.48 -1.70; O -0.46 3.26 1.05; Zn -0.27 -2.91 1.86", "imaginary_wavenumber_cm⁻¹": 64}, "end": {"metals_about_the_emptied_site": "GaZn3"}, "end_over_the_start_eV": {"r²SCAN": 0.75, "HSE06": 0.85, "DD-PBE0": 0.88, "HISS": 0.91, "HSE06, relaxed": 0.85}, "barrier_eV": {"r²SCAN": 0.93, "HSE06": 1.0, "DD-PBE0": 1.03, "HISS": 1.08, "HSE06, relaxed": 1.0}, "barrier's_range_across_methods": {"eV": 0.15, "percent_of_their_mean": 15}, "zero-point_change_eV": -0.02, "rates": {"100 °C": {"prefactor_THz": 8.6, "log10_of_the_rate_per_second": {"r²SCAN": 0.4, "HSE06": -0.6, "DD-PBE0": -1.0, "HISS": -1.6, "HSE06, relaxed": -0.6}, "range_in_decades": 2.0}, "250 °C": {"prefactor_THz": 8.8, "log10_of_the_rate_per_second": {"r²SCAN": 4.0, "HSE06": 3.3, "DD-PBE0": 3.0, "HISS": 2.6, "HSE06, relaxed": 3.3}, "range_in_decades": 1.4}, "400 °C": {"prefactor_THz": 8.8, "log10_of_the_rate_per_second": {"r²SCAN": 6.0, "HSE06": 5.5, "DD-PBE0": 5.2, "HISS": 4.9, "HSE06, relaxed": 5.4}, "range_in_decades": 1.1}}}, {"hop": "the vacancy moves", "saddles_on_the_way": 8, "film's_change": {"furthest_move": "O by 2.02 Å", "move_over_0.5_Å": "5 O, 3 Zn and 2 Ga", "bonds_broken": "2 Ga–O and 5 Zn–O", "bonds_made": "2 Ga–O and 7 Zn–O"}, "saddle": {"its_unstable_mode_moves_most": "O", "moving_O's_metals": "Zn at 1.92 Å (3 O), Zn at 1.92 Å (4 O), Zn at 2.05 Å (4 O)", "atoms_within_3.5_Å_of_the_moving_O_xyz": "O 0.00 0.00 0.00; Zn 1.43 -1.12 -0.62; Zn -0.13 0.81 1.74; Zn -1.65 -1.22 -0.11; Ga -0.65 1.19 -2.08; O -1.60 -0.45 -2.00; O -2.82 0.32 0.56; O 2.40 1.80 0.75; Zn 0.90 2.95 0.42; O 2.76 -1.41 0.65; O 1.18 -1.74 -2.40; O -0.75 2.71 1.51; Zn -2.31 2.19 0.42; O 0.14 2.90 -1.41; O 1.43 0.18 2.94; O -2.27 2.00 -1.69", "imaginary_wavenumber_cm⁻¹": 102}, "end": {"metals_about_the_emptied_site": "Zn4"}, "end_over_the_start_eV": {"r²SCAN": 0.79, "HSE06": 0.84, "DD-PBE0": 0.83, "HISS": 0.83, "HSE06, relaxed": 0.84}, "barrier_eV": {"r²SCAN": 1.26, "HSE06": 1.33, "DD-PBE0": 1.36, "HISS": 1.39, "HSE06, relaxed": 1.34}, "barrier's_range_across_methods": {"eV": 0.13, "percent_of_their_mean": 10}, "zero-point_change_eV": -0.01, "rates": {"100 °C": {"prefactor_THz": 21.0, "log10_of_the_rate_per_second": {"r²SCAN": -3.7, "HSE06": -4.6, "DD-PBE0": -5.1, "HISS": -5.5, "HSE06, relaxed": -4.7}, "range_in_decades": 1.8}, "250 °C": {"prefactor_THz": 22.0, "log10_of_the_rate_per_second": {"r²SCAN": 1.2, "HSE06": 0.5, "DD-PBE0": 0.2, "HISS": -0.1, "HSE06, relaxed": 0.5}, "range_in_decades": 1.3}, "400 °C": {"prefactor_THz": 23.0, "log10_of_the_rate_per_second": {"r²SCAN": 3.9, "HSE06": 3.4, "DD-PBE0": 3.2, "HISS": 2.9, "HSE06, relaxed": 3.4}, "range_in_decades": 1.0}}}]}, {"charge": "0", "start": {"vacant_O_site_in_the_perfect_film": {"its_metals_(and_how_many_O_each_has)": "Ga at 1.86 Å (4 O), Ga at 1.88 Å (5 O), Zn at 1.96 Å (4 O)", "Bader_charge_e": -1.31, "electron's_potential_energy_over_the_mean_at_O_eV": -0.17}, "trapped_electrons": {"of_the_highest_filled_level": "Zn with 3 O has 16% (and gains 0.53 e), Ga with 3 O has 14% (and gains 0.68 e)", "closest_of_those_metals": "Zn–Ga at 2.52 Å, against 2.73 in the perfect film"}}, "search": "15 relaxations at neighbouring places, 17 NEBs and 15 saddles", "ionising": "It can give electrons to the conduction band. In r²SCAN the lowest such way found has its top 0.84 eV over the start. That is only an upper bound, and has no rate, since the band lies well over its true edge at this k-point. That way is lower than any hop that was found at this charge, so in r²SCAN it would probably ionise first.", "hops": [{"hop": "the vacancy moves", "saddles_on_the_way": 2, "film's_change": {"furthest_move": "O by 3.63 Å", "move_over_0.5_Å": "5 O, 4 Zn and 1 Ga", "bonds_broken": "1 Ga–O and 7 Zn–O", "bonds_made": "2 Ga–O and 1 Zn–O"}, "saddle": {"its_unstable_mode_moves_most": "O", "moving_O's_metals": "Ga at 1.76 Å (4 O), Zn at 1.90 Å (4 O), Zn at 2.36 Å (5 O)", "atoms_within_3.5_Å_of_the_moving_O_xyz": "O 0.00 0.00 0.00; Ga -1.19 0.68 1.11; Zn 1.30 1.02 -0.92; Zn -1.04 -2.11 0.21; O -2.03 -1.02 1.53; O 0.70 -2.57 1.02; Ga -0.74 1.22 -2.65; O -0.44 2.43 1.74; O 2.86 -0.15 -1.29; Zn 0.92 -1.61 2.58; O 2.23 2.24 0.65; O -1.86 -2.10 -1.64; O 0.34 -0.30 -3.30; O -2.81 1.44 1.46", "imaginary_wavenumber_cm⁻¹": 124}, "end": {"trapped_electrons": {"of_the_highest_filled_level": "Ga with 4 O has 20% (and gains 0.67 e), Zn with 3 O has 19% (and gains 0.45 e)", "closest_of_those_metals": "Ga–Zn at 2.49 Å, against 3.22 in the perfect film"}, "metals_about_the_emptied_site": "GaZn3"}, "end_over_the_start_eV": {"r²SCAN": -0.38, "HSE06": -0.42, "DD-PBE0": -0.41, "HISS": -0.4, "HSE06, relaxed": -0.43}, "barrier_eV": {"r²SCAN": 1.4, "HSE06": 1.64, "DD-PBE0": 1.85, "HISS": 2.08, "HSE06, relaxed": 1.65}, "barrier's_range_across_methods": {"eV": 0.68, "percent_of_their_mean": 39}, "zero-point_change_eV": -0.05, "rates": {"100 °C": {"prefactor_THz": 140.0, "log10_of_the_rate_per_second": {"DD-PBE0": -10.8}}, "250 °C": {"prefactor_THz": 120.0, "log10_of_the_rate_per_second": {"DD-PBE0": -3.7}}, "400 °C": {"prefactor_THz": 120.0, "log10_of_the_rate_per_second": {"DD-PBE0": 0.2}}}, "notes": ["At the saddle, in r²SCAN, HSE06, HISS and relaxed HSE06, the highest filled level lies over the conduction edge or within 0.3 eV of it, so in a larger cell the band may take its electrons.", "At the saddle, in HISS, two electrons are unpaired, though the structure was found without spin.", "At the saddle, the program warns of gap_may_close in HISS."]}]}], "note_on_the_runs": "A run of rough relaxations has up to four, with the time of all and the steps of the longest.", "run_times": ["rough r²SCAN relaxations of a search, in our DFT code, 11 runs (155 atoms): 237 to 755 s each on 4 vCPUs (AMD EPYC, Intel Xeon).", "rough r²SCAN bands, with their saddles and descents, in our DFT code, 75 runs (155 atoms): 123 to 3,054 s each on 4 vCPUs (AMD EPYC, Intel Xeon).", "rough r²SCAN bands, with their saddles and descents, in our DFT code, 28 runs (155 atoms): 94 to 1,268 s each on 8 vCPUs (AMD EPYC, AMD EPYC 9755, Intel Xeon).", "a rough r²SCAN saddle and its descents, in our DFT code, 4 runs (155 atoms): 286 to 418 s each on 4 vCPUs (AMD EPYC 9755, Intel Xeon).", "r²SCAN saddle search and single point, in our DFT code, 5 runs (155 atoms): 320 to 460 s each on 8 vCPUs (AMD EPYC, AMD EPYC 9755, Intel Xeon).", "single points in HSE06, DD-PBE0, HISS, with the search for lower states, in our DFT code, 8 runs (155 atoms): 35 to 268 s each on one H100.", "r²SCAN relaxation and single point, in our DFT code, 4 runs (155 atoms): 132 to 410 s each on 8 vCPUs (AMD EPYC, Intel Xeon).", "HSE06 relaxation and single point, in our DFT code, 4 runs (155 atoms): 21 to 31 s each on one H100.", "the whole cell's rough r²SCAN force constants, by finite differences, in our DFT code, 10 runs (155 atoms): 135 to 182 s each on one H100.", "HSE06 saddle search and single point, in our DFT code, 3 runs (155 atoms): 24 to 33 s each on one H100.", "the whole cell's rough r²SCAN force constants, by finite differences, in our DFT code (155 atoms): 6,080 s on 16 vCPUs (AMD EPYC 9755).", "single points in r²SCAN, HSE06, DD-PBE0, HISS, with the search for lower states, in our DFT code, 6 runs (155 atoms): 37 to 94 s each on one H100."]}